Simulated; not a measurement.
{"series": "Ideal strengths of corundum-type Ga2O3", "what_changes": "the load", "about": "These values are gathered from the members' own records, and the series may have further members that aren't given here. A pair of members is compared in the methods that have both. The methods disagree on it if two put it in opposite orders, each by more than any stated margin, and it's otherwise too close to tell if one is within that margin. Signs are counted likewise. A percentage is null where the mean size is within the margin. Agreement between methods doesn't show that they're right.", "quantities": [{"quantity": "the peak stress, in GPa", "methods_and_checks": [{"for": ["tension along [0 0 0 1]", "tension along [1 0 -1 0]", "tension along [2 -1 -1 0]"], "about": "The ideal strength is the first peak of the true stress against the engineering strain, along a path that keeps the cell's periodicity and the symmetry that the load leaves. It is an upper bound for a crystal with no defects, and real ones usually fail far below it. Each functional followed its own path in VASP 6.6.1 (a patched build), but any value of HSE06's is an estimate from a single point. On the cases calculated so far, the main method missed its check against published measurements, most of them taken from abstracts or at second hand: the limit in tension should be at least the strength of the best whiskers, nanowires and sheets, and was 2.4 times that at the median of 31 axes. But it was over 10% below in 5, mostly fcc metals along [1 1 0], whose measurements are themselves doubtful. Over all, the order was right in 84% of the pairs whose measurements differ by over 30%."}, {"for": ["shear on (0 0 0 1) along [-1 1 0 0]", "shear on (0 0 0 1) along [1 -1 0 0]", "shear on (0 0 0 1) along [2 -1 -1 0]"], "about": "The ideal strength is the first peak of the true stress against the engineering strain, along a path that keeps the cell's periodicity and the symmetry that the load leaves. It is an upper bound for a crystal with no defects, and real ones usually fail far below it. Each functional followed its own path in VASP 6.6.1 (a patched build), but any value of HSE06's is an estimate from a single point. On the cases calculated so far, the main method missed its check against published measurements, most of them taken from abstracts or at second hand: a crystal's lowest limit in shear differed from the stress at an indenter's first pop-in by 38% (1.9 GPa) at the median of 22 crystals, and was the higher in 12, and the order was right in 83% of the pairs whose measurements differ by over 30%."}], "members": [{"member": "tension along [0 0 0 1]", "note": "In r²SCAN the path becomes unstable at about 11.4% strain and 34.0 GPa, which is 69% of its highest stress, by a long elastic wave that runs along about (0.5, 0.9, 0) in x, y and z and moves the atoms along (-0.3, 0.1, 1). Beyond that the crystal would leave this path. It may fail there, or turn into a less symmetric form that carries more, which wasn't followed.", "r2SCAN": 49.3, "PBEsol": 46.6, "RPBE": 35.1, "HSE06": 48.8}, {"member": "tension along [1 0 -1 0]", "r2SCAN": 16.9, "PBEsol": 16.4, "RPBE": 11.3, "HSE06": 16.1}, {"member": "tension along [2 -1 -1 0]", "note": "In r²SCAN the path becomes unstable at about 10.7% strain and 24.8 GPa, which is 97% of its highest stress, by a long elastic wave that runs along about (-0.6, 0.8, 0) in x, y and z and moves the atoms along (0, 0, 1). Beyond that the crystal would leave this path. It may fail there, or turn into a less symmetric form that carries more, which wasn't followed.", "r2SCAN": 25.5, "PBEsol": 24.3, "RPBE": 17.6, "HSE06": 24.7}, {"member": "shear on (0 0 0 1) along [-1 1 0 0]", "note": "In r²SCAN the path becomes unstable at very roughly 14.3% strain and 10.9 GPa, which is 82% of its highest stress, by a long elastic wave that runs along about (-0.7, 0, 0.8) in x, y and z and moves the atoms along (0, 1, 0), or else by a phonon at Γ, which is imaginary in the same test. The tests place it only between 10.7 and 12.3 GPa. Beyond that the crystal would leave this path. It may fail there, or turn into a less symmetric form that carries more, which wasn't followed.", "r2SCAN": 13.3, "PBEsol": 12.7, "RPBE": 8.52, "HSE06": 12.5}, {"member": "shear on (0 0 0 1) along [1 -1 0 0]", "r2SCAN": 9.74, "PBEsol": 9.54, "RPBE": 5.89, "HSE06": 8.93}, {"member": "shear on (0 0 0 1) along [2 -1 -1 0]", "r2SCAN": 9.81, "PBEsol": 9.43, "RPBE": 6.05, "HSE06": 9.11}], "agreement": {"margin": 0.2, "all methods": {"on_each_member's_sign": {"agree": 6, "disagree": 0}, "on_each_pair's_order": {"agree": 14, "disagree": 0, "too_close_to_tell": 1}}, "PBEsol against r2SCAN": {"on_each_member's_sign": {"agree": 6, "disagree": 0}, "on_each_pair's_order": {"agree": 14, "disagree": 0, "too_close_to_tell": 1}, "mean_difference": -0.93, "mean_absolute_difference_as_percent_of_the_mean_size": 4.5, "mean_absolute_difference_in_changes_between_members_as_percent_of_their_mean_size": 6.1}, "RPBE against r2SCAN": {"on_each_member's_sign": {"agree": 6, "disagree": 0}, "on_each_pair's_order": {"agree": 14, "disagree": 0, "too_close_to_tell": 1}, "mean_difference": -6.68, "mean_absolute_difference_as_percent_of_the_mean_size": 32.2, "mean_absolute_difference_in_changes_between_members_as_percent_of_their_mean_size": 26.2}, "HSE06 against r2SCAN": {"on_each_member's_sign": {"agree": 6, "disagree": 0}, "on_each_pair's_order": {"agree": 14, "disagree": 0, "too_close_to_tell": 1}, "mean_difference": -0.735, "mean_absolute_difference_as_percent_of_the_mean_size": 3.5, "mean_absolute_difference_in_changes_between_members_as_percent_of_their_mean_size": 0.7}}}, {"quantity": "the strain at the peak, in per cent", "methods_and_checks": [{"for": ["tension along [0 0 0 1]", "tension along [1 0 -1 0]", "tension along [2 -1 -1 0]"], "about": "The ideal strength is the first peak of the true stress against the engineering strain, along a path that keeps the cell's periodicity and the symmetry that the load leaves. It is an upper bound for a crystal with no defects, and real ones usually fail far below it. Each functional followed its own path in VASP 6.6.1 (a patched build), but any value of HSE06's is an estimate from a single point. On the cases calculated so far, the main method missed its check against published measurements, most of them taken from abstracts or at second hand: the limit in tension should be at least the strength of the best whiskers, nanowires and sheets, and was 2.4 times that at the median of 31 axes. But it was over 10% below in 5, mostly fcc metals along [1 1 0], whose measurements are themselves doubtful. Over all, the order was right in 84% of the pairs whose measurements differ by over 30%."}, {"for": ["shear on (0 0 0 1) along [-1 1 0 0]", "shear on (0 0 0 1) along [1 -1 0 0]", "shear on (0 0 0 1) along [2 -1 -1 0]"], "about": "The ideal strength is the first peak of the true stress against the engineering strain, along a path that keeps the cell's periodicity and the symmetry that the load leaves. It is an upper bound for a crystal with no defects, and real ones usually fail far below it. Each functional followed its own path in VASP 6.6.1 (a patched build), but any value of HSE06's is an estimate from a single point. On the cases calculated so far, the main method missed its check against published measurements, most of them taken from abstracts or at second hand: a crystal's lowest limit in shear differed from the stress at an indenter's first pop-in by 38% (1.9 GPa) at the median of 22 crystals, and was the higher in 12, and the order was right in 83% of the pairs whose measurements differ by over 30%."}], "members": [{"member": "tension along [0 0 0 1]", "note": "In r²SCAN the path becomes unstable at about 11.4% strain and 34.0 GPa, which is 69% of its highest stress, by a long elastic wave that runs along about (0.5, 0.9, 0) in x, y and z and moves the atoms along (-0.3, 0.1, 1). Beyond that the crystal would leave this path. It may fail there, or turn into a less symmetric form that carries more, which wasn't followed.", "r2SCAN": 20.0, "PBEsol": 20.0, "RPBE": 16.8}, {"member": "tension along [1 0 -1 0]", "r2SCAN": 10.0, "PBEsol": 10.0, "RPBE": 8.4}, {"member": "tension along [2 -1 -1 0]", "note": "In r²SCAN the path becomes unstable at about 10.7% strain and 24.8 GPa, which is 97% of its highest stress, by a long elastic wave that runs along about (-0.6, 0.8, 0) in x, y and z and moves the atoms along (0, 0, 1). Beyond that the crystal would leave this path. It may fail there, or turn into a less symmetric form that carries more, which wasn't followed.", "r2SCAN": 12.1, "PBEsol": 11.9, "RPBE": 10.6}, {"member": "shear on (0 0 0 1) along [-1 1 0 0]", "note": "In r²SCAN the path becomes unstable at very roughly 14.3% strain and 10.9 GPa, which is 82% of its highest stress, by a long elastic wave that runs along about (-0.7, 0, 0.8) in x, y and z and moves the atoms along (0, 1, 0), or else by a phonon at Γ, which is imaginary in the same test. The tests place it only between 10.7 and 12.3 GPa. Beyond that the crystal would leave this path. It may fail there, or turn into a less symmetric form that carries more, which wasn't followed.", "r2SCAN": 21.0, "PBEsol": 21.0, "RPBE": 19.1}, {"member": "shear on (0 0 0 1) along [1 -1 0 0]", "r2SCAN": 21.0, "PBEsol": 21.0, "RPBE": 17.5}, {"member": "shear on (0 0 0 1) along [2 -1 -1 0]", "r2SCAN": 15.1, "PBEsol": 15.8, "RPBE": 13.2}], "agreement": {"margin": 2.0, "all methods": {"on_each_member's_sign": {"agree": 6, "disagree": 0}, "on_each_pair's_order": {"agree": 11, "disagree": 0, "too_close_to_tell": 4}}, "PBEsol against r2SCAN": {"on_each_member's_sign": {"agree": 6, "disagree": 0}, "on_each_pair's_order": {"agree": 11, "disagree": 0, "too_close_to_tell": 4}, "mean_difference": 0.0833, "mean_absolute_difference_as_percent_of_the_mean_size": 0.9, "mean_absolute_difference_in_changes_between_members_as_percent_of_their_mean_size": 5.2}, "RPBE against r2SCAN": {"on_each_member's_sign": {"agree": 6, "disagree": 0}, "on_each_pair's_order": {"agree": 12, "disagree": 0, "too_close_to_tell": 3}, "mean_difference": -2.27, "mean_absolute_difference_as_percent_of_the_mean_size": 13.7, "mean_absolute_difference_in_changes_between_members_as_percent_of_their_mean_size": 17.1}}}]}